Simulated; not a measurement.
{"series": "Wet etching by HO₂⁻, as an oxidant, with 3 further water molecules: SiH–SiH₃, with SiH₃ or GeH₃ on the centre", "what_changes": "the number of GeH₃ groups on the centre", "about": "These values are gathered from the members' own records, and the series may have further members that aren't given here. A pair of members is compared in the methods that have both. The methods disagree on it if two put it in opposite orders, each by more than any stated margin, and it's otherwise too close to tell if one is within that margin. Signs are counted likewise. A percentage is null where the mean size is within the margin. Agreement between methods doesn't show that they're right.", "quantities": [{"quantity": "the free-energy barrier at 25 °C, in kJ/mol, as the largest rise from the separate reactants, their complex or an intermediate", "methods_and_checks": ["Each cluster is a free molecule, whose name gives the bond that breaks after a dash, or as atoms 1 and 2 of its SMILES, and one step's rate isn't a film's etch rate. The functionals' values are def2-TZVPD single points by PySCF 2.15.1, in SMD water unless another continuum is named, on B3LYP-D4's structures, which a learned potential proposed, and with B3LYP-D4's vibrations. Any CCSD(T) is Psi4 1.11's DLPNO, with MP2's correction to the basis limit and ωB97M-V's solvation. The separate reactants are the cluster alone, and the etchant with its waters, each at 1 mol/L but for water, which is pure. Every method's barrier is along the path whose top is the lowest found by ωB97M-V, though it may start from a minimum beside that path, and every method's highest free energy is on that same path, which needn't be the lowest by the other methods. These calculations missed their check against measurements. ωB97M-V's barriers are 13 kJ/mol (17%) off on average for molecules in water, and order 49 of 53 clearly different pairs rightly, but its differences are about as far off as the measured ones are large. Against films' etch rates it's 27 kJ/mol (30%) off for Si, Ge and their compounds, and 44 (54%) too low for metals' oxides. It orders only 24 of 35 clear pairs of films rightly, and wrongly makes nitride faster than silica in dilute HF, and Ge slower than Si in H₂O₂.", "In our oxidations by peroxides, ωB97M-V is on average 14 kJ/mol (about 12% of the barrier) above CCSD(T) at 100 highest saddles whose O–O is over 1.7 Å, by up to 49, but on average level with it at 292 shorter ones. So a barrier with a long O–O is probably too high, and its choice between two mechanisms with unlike O–O lengths is unreliable.", "The products' complex is the lowest oxidised form that was found, which may lie further steps beyond the last saddle."], "members": [{"member": "SiH(SiH₃)₂–SiH₃", "note": "Oxidation in several steps.", "ωB97M-V": 53.9, "PBE0-D3(BJ)": 49.8, "r²SCAN-D4": 42.6, "LC-ωPBE-D3(BJ)": 78.0, "CCSD(T)": 50.3, "ωB97M-V in C-PCM": 46.9}, {"member": "SiH(GeH₃)(SiH₃)–SiH₃", "note": "Oxidation in several steps. Its record lists a doubt.", "ωB97M-V": 61.4, "PBE0-D3(BJ)": 56.3, "r²SCAN-D4": 46.7, "LC-ωPBE-D3(BJ)": 86.9, "ωB97M-V in C-PCM": 53.1}, {"member": "SiH(GeH₃)₂–SiH₃", "note": "Oxidation in several steps.", "ωB97M-V": 69.0, "PBE0-D3(BJ)": 62.6, "r²SCAN-D4": 49.4, "LC-ωPBE-D3(BJ)": 98.7, "ωB97M-V in C-PCM": 64.1}], "agreement": {"margin": 4.0, "all methods": {"on_each_member's_sign": {"agree": 3, "disagree": 0}, "on_each_pair's_order": {"agree": 2, "disagree": 0, "too_close_to_tell": 1}}, "PBE0-D3(BJ) against ωB97M-V": {"on_each_member's_sign": {"agree": 3, "disagree": 0}, "on_each_pair's_order": {"agree": 3, "disagree": 0}, "mean_difference": -5.2, "mean_absolute_difference_as_percent_of_the_mean_size": 8.5, "mean_absolute_difference_in_changes_between_members_as_percent_of_their_mean_size": 15.2}, "r²SCAN-D4 against ωB97M-V": {"on_each_member's_sign": {"agree": 3, "disagree": 0}, "on_each_pair's_order": {"agree": 2, "disagree": 0, "too_close_to_tell": 1}, "mean_difference": -15.2, "mean_absolute_difference_as_percent_of_the_mean_size": 24.7, "mean_absolute_difference_in_changes_between_members_as_percent_of_their_mean_size": 55.0}, "LC-ωPBE-D3(BJ) against ωB97M-V": {"on_each_member's_sign": {"agree": 3, "disagree": 0}, "on_each_pair's_order": {"agree": 3, "disagree": 0}, "mean_difference": 26.4, "mean_absolute_difference_as_percent_of_the_mean_size": 43.0, "mean_absolute_difference_in_changes_between_members_as_percent_of_their_mean_size": 37.1}, "ωB97M-V in C-PCM against ωB97M-V": {"on_each_member's_sign": {"agree": 3, "disagree": 0}, "on_each_pair's_order": {"agree": 3, "disagree": 0}, "mean_difference": -6.73, "mean_absolute_difference_as_percent_of_the_mean_size": 11.0, "mean_absolute_difference_in_changes_between_members_as_percent_of_their_mean_size": 22.5}}}, {"quantity": "the path's highest free energy above the separate reactants at 25 °C, in kJ/mol", "methods_and_checks": ["Each cluster is a free molecule, whose name gives the bond that breaks after a dash, or as atoms 1 and 2 of its SMILES, and one step's rate isn't a film's etch rate. The functionals' values are def2-TZVPD single points by PySCF 2.15.1, in SMD water unless another continuum is named, on B3LYP-D4's structures, which a learned potential proposed, and with B3LYP-D4's vibrations. Any CCSD(T) is Psi4 1.11's DLPNO, with MP2's correction to the basis limit and ωB97M-V's solvation. The separate reactants are the cluster alone, and the etchant with its waters, each at 1 mol/L but for water, which is pure. Every method's barrier is along the path whose top is the lowest found by ωB97M-V, though it may start from a minimum beside that path, and every method's highest free energy is on that same path, which needn't be the lowest by the other methods. These calculations missed their check against measurements. ωB97M-V's barriers are 13 kJ/mol (17%) off on average for molecules in water, and order 49 of 53 clearly different pairs rightly, but its differences are about as far off as the measured ones are large. Against films' etch rates it's 27 kJ/mol (30%) off for Si, Ge and their compounds, and 44 (54%) too low for metals' oxides. It orders only 24 of 35 clear pairs of films rightly, and wrongly makes nitride faster than silica in dilute HF, and Ge slower than Si in H₂O₂.", "In our oxidations by peroxides, ωB97M-V is on average 14 kJ/mol (about 12% of the barrier) above CCSD(T) at 100 highest saddles whose O–O is over 1.7 Å, by up to 49, but on average level with it at 292 shorter ones. So a barrier with a long O–O is probably too high, and its choice between two mechanisms with unlike O–O lengths is unreliable.", "The products' complex is the lowest oxidised form that was found, which may lie further steps beyond the last saddle."], "members": [{"member": "SiH(SiH₃)₂–SiH₃", "ωB97M-V": 53.9, "PBE0-D3(BJ)": 49.8, "r²SCAN-D4": 42.6, "LC-ωPBE-D3(BJ)": 78.0, "CCSD(T)": 50.3, "ωB97M-V in C-PCM": 46.9}, {"member": "SiH(GeH₃)(SiH₃)–SiH₃", "ωB97M-V": 61.4, "PBE0-D3(BJ)": 56.3, "r²SCAN-D4": 46.7, "LC-ωPBE-D3(BJ)": 86.9, "ωB97M-V in C-PCM": 53.1}, {"member": "SiH(GeH₃)₂–SiH₃", "ωB97M-V": 69.0, "PBE0-D3(BJ)": 62.6, "r²SCAN-D4": 49.4, "LC-ωPBE-D3(BJ)": 98.7, "ωB97M-V in C-PCM": 64.1}], "agreement": {"margin": 4.0, "all methods": {"on_each_member's_sign": {"agree": 3, "disagree": 0}, "on_each_pair's_order": {"agree": 2, "disagree": 0, "too_close_to_tell": 1}}, "PBE0-D3(BJ) against ωB97M-V": {"on_each_member's_sign": {"agree": 3, "disagree": 0}, "on_each_pair's_order": {"agree": 3, "disagree": 0}, "mean_difference": -5.2, "mean_absolute_difference_as_percent_of_the_mean_size": 8.5, "mean_absolute_difference_in_changes_between_members_as_percent_of_their_mean_size": 15.2}, "r²SCAN-D4 against ωB97M-V": {"on_each_member's_sign": {"agree": 3, "disagree": 0}, "on_each_pair's_order": {"agree": 2, "disagree": 0, "too_close_to_tell": 1}, "mean_difference": -15.2, "mean_absolute_difference_as_percent_of_the_mean_size": 24.7, "mean_absolute_difference_in_changes_between_members_as_percent_of_their_mean_size": 55.0}, "LC-ωPBE-D3(BJ) against ωB97M-V": {"on_each_member's_sign": {"agree": 3, "disagree": 0}, "on_each_pair's_order": {"agree": 3, "disagree": 0}, "mean_difference": 26.4, "mean_absolute_difference_as_percent_of_the_mean_size": 43.0, "mean_absolute_difference_in_changes_between_members_as_percent_of_their_mean_size": 37.1}, "ωB97M-V in C-PCM against ωB97M-V": {"on_each_member's_sign": {"agree": 3, "disagree": 0}, "on_each_pair's_order": {"agree": 3, "disagree": 0}, "mean_difference": -6.73, "mean_absolute_difference_as_percent_of_the_mean_size": 11.0, "mean_absolute_difference_in_changes_between_members_as_percent_of_their_mean_size": 22.5}}}]}